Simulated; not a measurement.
{"film": "amorphous InGaZnO₄ (cooled at 3 K/ps)", "defect": "one added Cl", "series": "Added Cl atoms in amorphous InGaZnO₄ (cooled at 3 K/ps), from site to site", "method": "Plane-wave PAW DFT in our DFT code, at the one k-point (¼, ¼, ¼) and at the film's own fixed lattice. r²SCAN found the structures, with the middle of a smooth cutoff at 330 eV in the searches and then at 540 eV. HSE06, DD-PBE0 and HISS are single points at those structures, at 510 eV. DD-PBE0 has 1/ε∞ = 0.275 of exact exchange, by the film's calculated ε∞, and HISS is a double range-separated hybrid. An even number of electrons was relaxed without spin, and then tested for a lower magnetic state in r²SCAN, but not in the hybrids. \"HSE06, relaxed\" is no single point, but has each structure converged again in HSE06. At each charge DFT relaxed starting structures about the site. Where a first round of those gave a form of the wanted sort, with an even number of electrons, a learned potential proposed more. The lowest form of that sort was taken, which needn't be the lowest in the cell. Where hops were searched, it then settled, step by step, into any lower minimum that it reaches with its charge kept, either over less than 0.2 eV or, if that minimum is no hop away, by a way no higher than its lowest hop. The film wasn't annealed about it. Only the ion Cl⁻ was searched, between the film's atoms or in the place of an O that it pushes out. The first starts lay within about 3.5 Å of the chosen O, and were followed wherever they relaxed to. A hop moves the defect by over 1.5 Å, or changes which anions are bonded to each other. It keeps its charge all the way, and in r²SCAN has a barrier back of at least 0.15 eV. Ways on which the charge leaves for a band weren't aimed at, and don't count. A move of under 2.5 Å counts only if the ion both loses a metal and gains one. Changing places with an O was hardly searched. A hop may only cross the void that it's in, and leaving that can take several times as much, so the lowest doesn't show how mobile it is. A hop's barrier is r²SCAN's highest saddle over the start, with no zero-point energy or correction for images. Where it has several, those within 0.1 eV of that one were tested too, and some lower ones, as where its prefactor is large. Its rate adds the waiting time over any of them that lengthens the wait by a quarter or more in some method. An untested one may still be the slowest. A rate is along that one way, and counts no time in any minimum but the start. A hop's end may fall further. A single hop may be undone, so these aren't the activation energies of diffusion. Climbing-image nudged elastic bands (NEBs) ran towards the likeliest neighbouring minima. A saddle was sought at each hump, and any that converged was relaxed down both sides, until saddles, or NEBs with no hump, joined the two ends, or a few rounds had run. The lowest hops found are given, with each sort of end in turn. Rates are from harmonic transition-state theory with quantum modes and no thermal expansion, times Skodje and Truhlar's tunnelling factor for a parabolic barrier. A prefactor is one saddle's rate divided by exp(−barrier/kT), so it includes the zero-point energy, which the barrier leaves out. Every method's rate has r²SCAN's prefactor, in which any other mode within 15 cm⁻¹ of zero counts as 15. The modes are the whole cell's, at the lower cutoff. Structures and charges are r²SCAN's. A way that was still unjoined after a few rounds of NEBs was dropped, unless those put it under every joined hop, in which case more were run. In, Ga and Zn count as bonded to O, F or N within 2.65, 2.35 and 2.5 Å, and to Cl within 0.35 more. Two anions are bonded within 2.1 Å, or 2.3 with Cl. A metal's count of O leaves out an added O₂. Its bond to O is broken or made if it passes that length by 0.15 Å on both sides.", "film's_making": "The film is modelled by 8 cubic, periodic and stoichiometric cells of 168 atoms, with no surface and no hydrogen of their own. A learned potential cooled each from a melt, at 3 K/ps from 1,900 to 700 K, at no pressure. r²SCAN relaxed the cells to zero pressure, though a cube keeps a shear stress of about 1 GPa, and aged them: it put a vacancy (neutral, and +2) or a proton at each O, or a hydride beside each metal atom, relaxed, undid that and relaxed again, and kept any form that was over 0.04 eV lower with no O–O or metal–metal bond. A wider search can still find lower ones. A sputtered or ALD film isn't made so, and its structure may differ.", "known_errors": "At 14 sites of seven such defects in two compositions, r²SCAN's search was repeated with about twice the starts and paths. Two, of F and Cl in an O's place, found lower starts and hadn't ended. Of the others' 14 lowest barriers, eight stayed within 0.05 eV, and six fell, by 3 to 23%, so a lower hop is often missed. Converged again in cells four times as large, in r²SCAN at the lower cutoff, 13 barriers moved by 0.06 eV (root mean square; 4% of their mean), and one of them by about 20%. Another, which moves 26 atoms, didn't converge there. At the same structures, 94 r²SCAN barriers, none of them O₂'s, differed in VASP by 0.05 eV (root mean square; 4% of their mean), and the oxide ion's by 9%. Against the RPA at the same structures, 131 barriers of F, Cl, N₂ and the oxide ion differed by 8% in r²SCAN, 4% in HSE06, 5% in DD-PBE0 and 14% in HISS (root mean squares, over their mean of 1.3 eV). These defects' prefactors weren't tested, and nor was the harmonic approximation.", "lab_check": "We know of no measured barrier or rate that is surely this defect's, so these values are unchecked.", "cell": {"atoms": "In24 Ga24 Zn24 O96", "side_Å": 12.8, "film's_density_g/cm³": 5.88}, "site": "cell 8, site 93, an O that was chosen at random, apart from its cell's others", "charges": [{"charge": "−1", "start": {"it_is": "a chloride ion", "its_anions": [{"atom": "Cl", "its_metals_(and_how_many_O_each_has)": "Zn at 2.41 Å (4 O), In at 2.58 Å (4 O)", "Bader_charge_e": -0.64}]}, "search": "21 relaxations at neighbouring places, 29 NEBs and 18 saddles, some of which may be the same", "hops": [{"hop": "Cl moves to another place", "its_move_Å": 2.56, "its_metals": {"kept": "none", "lost": "InZn", "gained": "InGaZn2"}, "saddles_on_the_way": 2, "film's_change": {"furthest_move": "Cl by 2.56 Å", "move_over_0.5_Å": "1 Cl, 4 O, 1 Ga, 2 Zn and 1 In", "bonds_broken": "4 In–O, 1 Ga–O and 5 Zn–O", "bonds_made": "3 In–O, 1 Ga–O and 3 Zn–O"}, "saddle": {"its_unstable_mode_moves_most": "O", "its_anions": [{"atom": "Cl", "its_metals_(and_how_many_O_each_has)": "Zn at 2.44 Å (3 O), Ga at 2.54 Å (4 O), In at 2.63 Å (6 O), Zn at 2.75 Å (4 O)", "Bader_charge_e": -0.68}], "moving_O's_metals": "Ga at 1.84 Å (4 O), Zn at 2.04 Å (4 O), In at 2.12 Å (5 O)", "atoms_within_3.5_Å_of_the_moving_O_xyz": "O 0.00 0.00 0.00; Ga 1.80 -0.36 -0.01; Zn -0.52 -0.60 -1.88; In -2.04 0.02 0.58; O -1.61 -2.11 0.12; O -2.27 0.23 -1.51; O 0.22 1.13 -2.52; Ga 0.11 -2.78 0.19; O 1.70 -2.13 -0.68; Cl 1.80 1.86 1.25; Zn -0.25 2.86 0.37; O 2.87 0.64 -1.13; O 0.34 -0.65 3.14; O 2.83 -0.76 1.47; Zn 1.84 2.14 -1.71; O -2.06 2.60 -0.15; Zn -1.72 2.12 -2.11; O -1.91 1.24 2.63", "imaginary_wavenumber_cm⁻¹": 79}, "end": {"it_is": "a chloride ion", "its_anions": [{"atom": "Cl", "its_metals_(and_how_many_O_each_has)": "Ga at 2.55 Å (4 O), In at 2.60 Å (6 O), Zn at 2.65 Å (4 O), Zn at 2.66 Å (4 O)", "Bader_charge_e": -0.69}]}, "end_over_the_start_eV": {"r²SCAN": 0.88, "HSE06": 0.71, "DD-PBE0": 0.69, "HISS": 0.64, "HSE06, relaxed": 0.71}, "barrier_eV": {"r²SCAN": 1.54, "HSE06": 1.39, "DD-PBE0": 1.38, "HISS": 1.32, "HSE06, relaxed": 1.4}, "barrier's_range_across_methods": {"eV": 0.22, "percent_of_their_mean": 16}, "zero-point_change_eV": 0.02, "rates": {"100 °C": {"prefactor_THz": 2.4, "log10_of_the_rate_per_second": {"r²SCAN": -8.4, "HSE06": -6.3, "DD-PBE0": -6.2, "HISS": -5.5, "HSE06, relaxed": -6.5}, "range_in_decades": 2.9}, "250 °C": {"prefactor_THz": 2.9, "log10_of_the_rate_per_second": {"r²SCAN": -2.4, "HSE06": -0.9, "DD-PBE0": -0.8, "HISS": -0.3, "HSE06, relaxed": -1.0}, "range_in_decades": 2.1}, "400 °C": {"prefactor_THz": 3.1, "log10_of_the_rate_per_second": {"r²SCAN": 1.0, "HSE06": 2.1, "DD-PBE0": 2.2, "HISS": 2.6, "HSE06, relaxed": 2.1}, "range_in_decades": 1.6}}}, {"hop": "Cl moves to another place", "its_move_Å": 4.58, "its_metals": {"kept": "none", "lost": "InZn", "gained": "InGaZn"}, "saddles_on_the_way": 4, "film's_change": {"furthest_move": "Cl by 4.58 Å", "move_over_0.5_Å": "1 Cl, 7 O, 4 Zn, 1 Ga and 2 In", "bonds_broken": "5 In–O and 4 Zn–O", "bonds_made": "6 In–O and 4 Zn–O"}, "saddle": {"its_unstable_mode_moves_most": "Cl", "its_anions": [{"atom": "Cl", "its_metals_(and_how_many_O_each_has)": "Ga at 2.50 Å (4 O), In at 2.52 Å (4 O), Ga at 2.63 Å (4 O)", "Bader_charge_e": -0.68}], "atoms_within_3.5_Å_of_the_moving_Cl_xyz": "Cl 0.00 0.00 0.00; Ga 1.23 -1.54 1.55; In -1.49 0.68 -1.91; Ga 0.76 1.40 2.09; O -0.61 2.31 1.26; O -0.41 -1.18 -2.40; O 2.17 0.23 1.70; Ga 1.25 -1.78 -1.74; O -0.48 -2.31 1.74; O 1.99 -2.17 -0.06; O -2.84 0.81 -0.40; O 2.19 2.03 -0.95; In -2.51 1.58 1.53", "imaginary_wavenumber_cm⁻¹": 63}, "end": {"it_is": "a chloride ion", "its_anions": [{"atom": "Cl", "its_metals_(and_how_many_O_each_has)": "Zn at 2.41 Å (3 O), Ga at 2.50 Å (4 O), In at 2.79 Å (5 O)", "Bader_charge_e": -0.68}]}, "end_over_the_start_eV": {"r²SCAN": 1.14, "HSE06": 1.14, "DD-PBE0": 1.16, "HISS": 1.21, "HSE06, relaxed": 1.13}, "barrier_eV": {"r²SCAN": 1.8, "HSE06": 1.62, "DD-PBE0": 1.61, "HISS": 1.54, "HSE06, relaxed": 1.6}, "barrier's_range_across_methods": {"eV": 0.27, "percent_of_their_mean": 16}, "zero-point_change_eV": 0.04, "other_saddles_that_slow_it": [{"over_r²SCAN's_highest_eV": {"r²SCAN": -0.13, "HSE06": -0.18, "DD-PBE0": -0.21, "HISS": -0.36}, "imaginary_wavenumber_cm⁻¹": 68, "zero-point_change_eV": 0.11, "prefactor_THz": {"100 °C": 0.04, "250 °C": 0.069, "400 °C": 0.087}}], "rates": {"100 °C": {"prefactor_THz": 1.1, "log10_of_the_rate_per_second": {"r²SCAN": -12.5, "HSE06": -9.9, "DD-PBE0": -9.7, "HISS": -8.7, "HSE06, relaxed": -9.6}, "range_in_decades": 3.7}, "250 °C": {"prefactor_THz": 1.4, "log10_of_the_rate_per_second": {"r²SCAN": -5.5, "HSE06": -3.6, "DD-PBE0": -3.5, "HISS": -2.7, "HSE06, relaxed": -3.4}, "range_in_decades": 2.9}, "400 °C": {"prefactor_THz": 1.5, "log10_of_the_rate_per_second": {"r²SCAN": -1.8, "HSE06": -0.2, "DD-PBE0": 0.0, "HISS": 0.6, "HSE06, relaxed": 0.0}, "range_in_decades": 2.4}}, "notes": ["Its rates count the other saddle given too, while the barrier and the prefactor beside them are those of r²SCAN's highest alone. A height over it is from single points at both saddles, as the search left them, with spin tested only at a narrow gap. Relaxed HSE06 takes HSE06's.", "Much of the cell rearranges on the way, so its barrier and prefactor may depend strongly on the cell's size."]}], "barriers_of_the_other_hops_that_were_found,_in_r²SCAN_at_the_lower_cutoff_eV": [1.93, 2.4, 2.91]}], "note_on_the_runs": "A run of rough relaxations has up to four, with the time of all and the steps of the longest.", "run_times": ["rough r²SCAN relaxations of a search, in our DFT code, 6 runs (169 atoms): 152 to 1,115 s each on 4 vCPUs (AMD EPYC, Intel Xeon).", "rough r²SCAN bands, with their saddles and descents, in our DFT code, 29 runs (169 atoms): 278 to 6,595 s each on 4 vCPUs (AMD EPYC, Intel Xeon).", "r²SCAN saddle search and single point, in our DFT code, 2 runs (169 atoms): 228 to 512 s each on 8 vCPUs (AMD EPYC, Intel Xeon).", "single points in HSE06, DD-PBE0, HISS, with the search for lower states, in our DFT code, 4 runs (169 atoms): 41 to 61 s each on one H100.", "HSE06 saddle search and single point, in our DFT code, 2 runs (169 atoms): 32 to 64 s each on one H100.", "r²SCAN relaxation and single point, in our DFT code, 2 runs (169 atoms): 191 to 226 s each on 8 vCPUs (AMD EPYC).", "HSE06 relaxation and single point, in our DFT code, 2 runs (169 atoms): 23 to 29 s each on one H100.", "the whole cell's rough r²SCAN force constants, by finite differences, in our DFT code, 5 runs (169 atoms): 189 to 284 s each on one H100.", "single points in r²SCAN, HSE06, DD-PBE0, HISS, with the search for lower states, in our DFT code, 3 runs (169 atoms): 44 to 55 s each on one H100."]}